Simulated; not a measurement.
{"material": "Pm-3m CoAl(110) on P-62m CaP(10-10)", "family": "metals on semiconductors and insulators", "design": {"substrate": "CaP", "film": "CoAl", "fit": 1}, "method": "One abrupt interface between two stoichiometric slabs in vacuum, at 0 K, with the film strained to the substrate. Indices are on the axes of each space group's standard setting. Each crystal was relaxed beforehand in r²SCAN+rVV10 in VASP. The learned potential PET-MAD ranked its faces and endings, and with D3 chose the arrangement, and but for magnetic metals and some other magnets set the film's thinning and inner displacements and each slab's far face, which DFT holds as they are. r²SCAN+rVV10 in our DFT code (PAW, 480 eV, dipole correction) relaxed up to 6 Å on each side of the interface, and the same atoms of each slab alone, for up to three pairs of endings. The values are those of the pair with the highest work of separation less the cost of its two cuts, which is the potential's less what the bare slabs gain in DFT. Band edges are those of the unstrained bulk crystals in HSE06, plus any spin–orbit shift from r²SCAN in VASP, lined up by the atoms' potentials in each slab's middle, and followed to the interface along any field there.", "check_against_measurements": {"summary": "The barriers were compared with published measurements on 249 pairs, whatever face was measured and with a pair's two barriers related by its measured gap, and were 0.45 eV off for electrons and 0.53 for holes (root mean square), with the largest misses on wide gaps. Their differences between two substrates under one metal beat predicting none, though for electrons only narrowly without the gaps of over 5 eV, but those between two metals on one substrate didn't: they were 0.44 eV off against 0.38, though 70% of those measured at 0.2 eV or more had the right sign. The works were compared with those of 62 pairs, mostly from liquid drops on ceramics or glass and then raised by 28% (the median by which the solid metals' calculated surface energies exceed their liquids' measured surface tensions), and were 0.76 J/m² too high on average, most of all on nitrides, SiC and diamond, and their differences were worse than predicting none (1.04 against 0.54 J/m²). The dipole is unchecked. Where two metals' barriers were calculated to differ by 0.65 eV or more, the measured difference was typically a third of that, so a ranking of metals is the calculation's, and may not hold in real contacts. The 25 electron barriers that were calculated at 0.6 eV or less, with 1.5 eV or more for holes, were 0.5 eV too low on average. About a fifth of the library was added after this comparison: most of its magnets, ordered alloys and semimetals, every crystal of over 24 atoms, and those with Pr, Nd or a noble gas. Eleven electron barriers with those metals, seven of them Cr's, were then 0.77 eV off, or 0.43 without Cr on BN, which was 2.2 eV too low. Three more were stopped unfinished.", "properties": {"electron barrier": {"bar": "missed, with an error in a change of substrate of 0.63 eV, against a bar of 0.40 and 1.31 for predicting no change", "least_change_taken_as_resolved": "0.65 eV"}, "hole barrier": {"bar": "missed, with an error in a change of substrate of 0.80 eV, against a bar of 0.40 and 1.71 for predicting no change", "least_change_taken_as_resolved": "0.8 eV"}}, "failed": {"a barrier's change between two metals on one substrate": "an error of 0.44 eV, against a bar of 0.40 and 0.38 for predicting no change", "work of separation": "an error in a change of 1.04 J/m², against a bar of 0.45 and 0.54 for predicting no change"}}, "known_limit": "Against measurements of liquid metals on crystals with a gap, this method's works of separation did worse than predicting no change. They are those of ideal, clean faces, and can be many times the measured ones, above all on diamond, SiC and nitrides.", "warnings": ["Nothing tests how far the two crystals would react in time, or whether this interface could be grown. Other faces, endings or oxygen contents can give very different values."], "caution": "Some of these results are doubtful; see the notes after them.", "substrate": {"formula": "CaP", "space_group": "P-62m", "lattice_lengths_A": [7.626, 7.626, 5.704], "face": "(10-10)", "cells_in_the_ending": 1, "outer_planes_before_relaxing": "CaP₂, Ca at 0.3 Å, Ca₂P₂ at 2.4 Å", "on_the_relaxed_bare_face": "each element's outermost atom lies at a depth of 0.0 Å for Ca and 0.0 Å for P", "hse06_gap_eV": 1.03, "r2scan_rvv10_gap_without_spin_orbit_coupling_eV": 0.59, "spin_orbit_coupling_included": false, "bare_ionisation_energy_eV": 3.34, "bare_electron_affinity_eV": 2.32}, "film": {"formula": "CoAl", "space_group": "Pm-3m", "lattice_lengths_A": [2.817, 2.817, 2.817], "face": "(110)", "cells_in_the_ending": 1, "outer_planes_before_relaxing": "CoAl, CoAl at 2.0 Å", "on_the_relaxed_bare_face": "each element's outermost atom lies at a depth of 0.0 Å for Al and 0.2 Å for Co", "note": "The lattice lengths are the unstrained crystal's, and the bare levels the strained film's.", "bare_work_function_eV": 4.97}, "fit": "4 cells of CoAl(110) on 1 of CaP(10-10), with [001] along [0001], in 43.5 Å² and 96 atoms; the film is strained by +1.3% and −4.3% in the plane and +0.4% along its normal", "values": {"electron_barrier_eV": 0.33, "hole_barrier_eV": 0.7, "work_of_separation_J_per_m2": 2.2, "shortest_distance_across_A": 2.28, "interface_dipole_eV": 2.33}, "standard_errors": {}, "definitions": {"electron_barrier_eV": "The substrate's conduction edge less the Fermi level.", "hole_barrier_eV": "The Fermi level less the substrate's valence edge.", "work_of_separation_J_per_m2": "The energy to part the interface into two relaxed slabs, with the film still strained.", "shortest_distance_across_A": "The shortest distance between an atom of the substrate and one of the film.", "interface_dipole_eV": "How far joining raises the film's levels against the substrate's, from where a common vacuum level puts them."}, "search": ["the learned potential PET-MAD, with D3's dispersion, relaxed 32 placings, and has a work of separation of 2.39 J/m² for this one", "CaP ends, before relaxing and in one cell of its face, in CaP₂, Ca at 0.3 Å, Ca₂P₂ at 2.4 Å", "CoAl ends, before relaxing and in one cell of its face, in CoAl, CoAl at 2.0 Å"], "other_endings": [], "bonding": "shortest distance across 2.28 Å (Co–P, the film's atom first); contacts within 1.17 times their covalent radii and 0.7 Å of both atoms' shortest: Co–P 9.2 per nm² at 2.28–2.29 Å, Co–Ca 4.6 per nm² at 2.77–2.91 Å, Al–Ca 9.2 per nm² at 2.94–3.03 Å", "structure": {"cell_A": [[5.704, 0.0, 0.0], [0.0, 7.626, 0.0], [0.0, 0.0, 50.4]], "symbols": "Ca P P Ca Ca Ca P P Ca P P Ca Ca P P Ca Ca Ca P P Ca P P Ca Ca P P Ca Ca Ca P P Ca P P Ca Ca P P Ca Ca Ca P P Ca P P Ca Co Al Co Al Co Al Co Al Co Al Co Al Co Al Co Al Co Al Co Al Co Al Co Al Co Al Co Al Co Al Co Al Co Al Co Al Co Al Co Al Co Al Co Al Co Al Co Al", "substrate_atoms": 48, "positions_from_the_learned_potential_A": [[2.85, 5.47, 6.99], [4.59, 7.57, 7.02], [1.1, 7.57, 7.03], [0.0, 2.43, 7.27], [5.7, 6.14, 9.23], [2.85, 1.05, 9.16], [3.98, 3.79, 9.11], [1.73, 3.79, 9.11], [0.0, 2.62, 11.22], [4.56, 0.0, 11.37], [1.15, 0.0, 11.37], [2.85, 5.18, 11.53], [2.85, 1.36, 13.41], [4.56, 3.81, 13.57], [1.15, 3.81, 13.57], [0.0, 6.45, 13.74], [0.0, 2.35, 15.78], [2.85, 4.9, 15.78], [3.97, 7.63, 15.78], [1.73, 7.63, 15.78], [0.0, 6.45, 17.81], [4.56, 3.81, 17.98], [1.15, 3.81, 17.98], [2.85, 1.36, 18.14], [2.85, 5.18, 20.02], [4.56, 7.63, 20.18], [1.15, 7.63, 20.18], [0.0, 2.64, 20.34], [0.0, 6.16, 22.38], [2.85, 1.09, 22.38], [3.97, 3.81, 22.38], [1.73, 3.81, 22.38], [0.0, 2.64, 24.41], [4.56, 0.0, 24.58], [1.15, 0.0, 24.58], [2.85, 5.18, 24.74], [2.85, 1.37, 26.55], [4.55, 3.77, 26.86], [1.15, 3.77, 26.86], [5.7, 6.38, 26.84], [5.7, 2.39, 29.12], [2.85, 4.9, 29.01], [3.99, 7.57, 28.78], [1.71, 7.57, 28.78], [5.7, 6.4, 30.76], [4.28, 3.82, 31.47], [1.41, 3.82, 31.47], [2.85, 1.21, 30.95], [2.84, 1.95, 43.23], [4.27, 3.86, 43.41], [2.84, 3.86, 41.29], [4.27, 1.95, 41.34], [2.84, 1.95, 39.33], [4.27, 3.86, 39.34], [2.84, 3.86, 37.35], [4.26, 1.95, 37.35], [2.84, 1.97, 35.37], [4.27, 3.86, 35.34], [2.84, 3.81, 33.25], [4.34, 1.92, 33.37], [2.84, 5.76, 43.23], [4.27, 0.05, 43.41], [2.84, 0.04, 41.29], [4.27, 5.76, 41.34], [2.84, 5.76, 39.33], [4.27, 0.04, 39.34], [2.84, 0.04, 37.35], [4.27, 5.76, 37.34], [2.84, 5.74, 35.37], [4.28, 0.04, 35.36], [2.84, 0.09, 33.46], [4.21, 5.81, 33.33], [5.69, 1.95, 43.23], [1.42, 3.86, 43.41], [5.69, 3.86, 41.29], [1.42, 1.95, 41.34], [5.69, 1.95, 39.33], [1.42, 3.86, 39.34], [5.69, 3.86, 37.35], [1.42, 1.95, 37.35], [5.7, 1.98, 35.39], [1.42, 3.86, 35.34], [5.69, 3.91, 33.26], [1.35, 1.92, 33.36], [5.69, 5.76, 43.23], [1.42, 0.05, 43.41], [5.69, 0.04, 41.29], [1.42, 5.76, 41.34], [5.69, 5.76, 39.33], [1.42, 0.04, 39.34], [5.69, 0.05, 37.35], [1.41, 5.76, 37.34], [5.69, 5.74, 35.36], [1.41, 0.04, 35.36], [5.69, 0.0, 33.41], [1.48, 5.81, 33.33]], "relaxed_positions_A": [[2.85, 5.47, 6.99], [4.59, 7.57, 7.02], [1.1, 7.57, 7.03], [0.0, 2.43, 7.27], [5.7, 6.14, 9.23], [2.85, 1.05, 9.16], [3.98, 3.79, 9.11], [1.73, 3.79, 9.11], [0.0, 2.62, 11.22], [4.56, 0.0, 11.37], [1.15, 0.0, 11.37], [2.85, 5.18, 11.53], [2.85, 1.36, 13.41], [4.56, 3.81, 13.57], [1.15, 3.81, 13.57], [0.0, 6.45, 13.74], [0.0, 2.35, 15.78], [2.85, 4.9, 15.78], [3.97, 7.63, 15.78], [1.73, 7.63, 15.78], [0.0, 6.45, 17.81], [4.56, 3.81, 17.98], [1.15, 3.81, 17.98], [2.85, 1.36, 18.14], [2.85, 5.18, 20.02], [4.56, 7.63, 20.18], [1.15, 7.63, 20.18], [0.0, 2.64, 20.34], [0.0, 6.16, 22.38], [2.85, 1.09, 22.38], [3.97, 3.81, 22.38], [1.73, 3.81, 22.38], [0.0, 2.64, 24.41], [4.56, 0.0, 24.58], [1.15, 0.0, 24.58], [2.85, 5.18, 24.74], [2.85, 1.38, 26.57], [4.55, 3.78, 26.84], [1.15, 3.78, 26.84], [5.7, 6.4, 26.87], [5.7, 2.39, 29.13], [2.85, 4.9, 29.03], [3.98, 7.58, 28.79], [1.72, 7.58, 28.79], [5.7, 6.41, 30.81], [4.28, 3.82, 31.46], [1.41, 3.82, 31.46], [2.85, 1.24, 30.97], [2.84, 1.96, 43.31], [4.27, 3.86, 43.48], [2.84, 3.86, 41.37], [4.27, 1.95, 41.41], [2.84, 1.95, 39.4], [4.27, 3.86, 39.41], [2.84, 3.86, 37.4], [4.27, 1.96, 37.41], [2.84, 1.97, 35.42], [4.27, 3.86, 35.36], [2.84, 3.81, 33.24], [4.34, 1.92, 33.4], [2.84, 5.77, 43.31], [4.27, 0.05, 43.48], [2.84, 0.05, 41.37], [4.27, 5.77, 41.41], [2.84, 5.77, 39.4], [4.27, 0.05, 39.41], [2.84, 0.05, 37.41], [4.27, 5.76, 37.4], [2.84, 5.75, 35.42], [4.28, 0.05, 35.4], [2.84, 0.09, 33.49], [4.21, 5.81, 33.37], [5.7, 1.96, 43.31], [1.42, 3.86, 43.48], [5.7, 3.86, 41.37], [1.42, 1.95, 41.41], [5.7, 1.95, 39.4], [1.42, 3.86, 39.41], [5.7, 3.86, 37.4], [1.42, 1.96, 37.41], [5.7, 1.97, 35.43], [1.42, 3.86, 35.36], [5.7, 3.93, 33.24], [1.35, 1.92, 33.4], [5.7, 5.77, 43.31], [1.42, 0.05, 43.48], [5.7, 0.05, 41.37], [1.42, 5.77, 41.41], [5.7, 5.77, 39.4], [1.42, 0.05, 39.41], [5.7, 0.05, 37.41], [1.42, 5.76, 37.4], [5.7, 5.75, 35.41], [1.41, 0.05, 35.4], [5.7, 0.01, 33.45], [1.48, 5.81, 33.38]], "largest_force_eV_per_A": 0.02}, "notes_on_the_results": {"warnings": ["Alone, the slab of CaP has states deep in its gap, as a face that isn't fully reconstructed does. Its bare levels, the dipole and the work may therefore be far from a real surface's, and so may the line-up where the crystals hardly bond."]}, "run_times": ["structure search with the learned potential PET-MAD and D3 (96 atoms): 135 s on 16 vCPUs (AMD EPYC).", "r²SCAN+rVV10 potentials and edges of a bulk crystal in our DFT code (12 atoms): 6 s on 16 vCPUs (AMD EPYC).", "HSE06 band edges of a bulk crystal in our DFT code (12 atoms): 13 s on 16 vCPUs (AMD EPYC).", "r²SCAN+rVV10 relaxation of a slab in our DFT code, 3 runs (48 to 96 atoms): 57 to 225 s each on 16 vCPUs (Intel Xeon).", "r²SCAN+rVV10 single point of a slab in our DFT code, 3 runs (48 to 96 atoms): 42 to 214 s each on 16 vCPUs (Intel Xeon)."]}